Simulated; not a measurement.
{"property": "nucleation of a metal on a surface: a small cluster, flat against heaped", "metal": "Ru", "atoms": 5, "substrate": "bare TiN(111), ending in Ti", "series": ["Ru clusters on bare TiN(111), ending in Ti, by the number of atoms", "Clusters of 5 atoms on bare TiN(111), ending in Ti, by the metal", "Clusters of 5 Ru atoms, by the substrate"], "slab": "The slab was cut from the bulk crystal, with 7 atomic layers, of which 4 are Ti. The lowest 3 are held at the bulk's places. A held layer of O covers its back. Its cell has 96 atoms. This slab's lowest state is magnetic in r²SCAN+rVV10, and more weakly so in RPBE, which wasn't checked against a measurement.", "method": "Plane-wave PAW DFT, with a dipole correction, a 3×3 k-mesh and 0.15 eV of Gaussian smearing, from which the energies are extrapolated to none. PBEsol (cutoff 510 eV) chose the structures. r²SCAN+rVV10 (570 eV) and RPBE (510 eV) relaxed those again wherever they give a value, with no wider search. All are on r²SCAN+rVV10's lattice. In the DFT code each final energy had a search for lower electronic states with collinear spins, which doesn't try every magnetic order. There is no spin–orbit, zero-point or thermal term, and no vibrations were calculated. The free atom is in each method's lowest state, which needn't be the real atom's.", "search": "The learned potentials PET-MAD-S v1.6.0 and PET-OMat-S v1.0.0 (with D3) and a third one relaxed 510 random, grown and altered starts, and any that split or came within 4.3 Å of its periodic image was dropped. PBEsol at 450 eV on a 2×2 k-mesh shifted off Γ began to relax 18 of their low structures, and went on with 8, of which 3 had the full settings. A potential also chose some of the relaxations' steps, but every structure here ends on DFT's own forces (at most 0.06 eV/Å, or 0.08 in the other relaxed methods).", "definitions": "A cluster is heaped if an atom sits on top of others, or stands over 1.2 Å above one and clearly further from the slab, so an upright one counts. Any other is called flat, and can be tilted, puckered or even three-dimensional. Either may be a saddle. One under which a bond of the slab has parted counts apart, as reacted. Reactions, alloying and defects weren't searched for. But for their difference, the energies are of the lower of flat and heaped, and a positive binding is a gain.", "known_errors": "This method missed our own marks against measurements. In r²SCAN+rVV10, dimers' binding on metals had a median error of 47% (0.09 eV; always guessing the measured median gives 34%), too strong in 6 of 14, with the right sign in 10 of 11 changes over 0.1 eV. Lone atoms' binding, nearly all on metals, had a median error of 26% (0.53 eV; always guessing the measured median gives 15%), too strong in 21 of 26, with the right sign in 48 of 62 changes over 0.1 eV. Whether the flat cluster of six is the lower gave the observed wetting in 50 of 59 pairs, and wrongly said 'wets' in 9 and 'does not wet' in 0, while guessing that metals alone are wetted gets 50. No nitride, silica or passivated face was among these. A search of twice the effort from another seed, on 25 random pairs of this sort, ended over 0.1 eV lower for 8 of 129 structures and as much higher for 1 (by at most 1.2 eV, or 11% of that one's binding against free atoms). It found 6 forms that the first hadn't, and missed 3. With a denser mesh (and a metal one layer thicker) or a wider sheet, the binding per atom of 12 clusters of four against free atoms moved by at most 0.09 eV (2%). Heaped less flat moved by at most 0.11 eV (10% of its mean size), but for one case whose new search missed the lowest heap, by 2.0 eV.", "doubts": ["Some of these results are doubtful; see the notes after them."], "energies_eV": {"binding per atom, against lone adatoms": {"PBEsol": -0.03, "r²SCAN+rVV10": 0.03, "RPBE": -0.12}, "binding of the last atom, against a lone adatom": {"PBEsol": -0.09, "r²SCAN+rVV10": -0.1, "RPBE": -0.43}, "energy per atom over the bulk metal": {"PBEsol": 0.41, "r²SCAN+rVV10": 0.31, "RPBE": 0.11}, "binding per atom, against free atoms": {"PBEsol": 7.36, "r²SCAN+rVV10": 6.36, "RPBE": 5.87}, "binding against two clusters, of 3 and 2 atoms": {"PBEsol": -0.16, "r²SCAN+rVV10": -0.04, "RPBE": -0.45}}, "agreement_on_the_sign": {"binding per atom, against lone adatoms": "too close to tell, as a value is within 0.04 eV of zero"}, "changes_of_form": ["Of the heaped structures that PBEsol followed, 5 became flat. So the one that is given may be barely stable, or a saddle."], "structures_in_PBEsol": {"surface_cell_ang": [[10.35, 0.0], [-5.17, 8.96]], "flat": {"shape": "planar", "raised_atoms": 0, "distances_between_neighbours_ang": [2.7, 2.7, 2.75, 2.76, 2.79, 2.84, 2.84], "each_atom's_nearest_in_the_slab_ang": ["Ti 2.37, Ti 2.56, Ti 2.56", "Ti 2.39, Ti 2.51, Ti 2.51", "Ti 2.39, Ti 2.51, Ti 2.51", "Ti 2.34, Ti 2.38, Ti 2.61", "Ti 2.34, Ti 2.39, Ti 2.60"], "heights_over_the_clean_slab's_highest_atom_but_H_ang": [1.84, 1.84, 1.84, 1.85, 1.84], "largest_move_of_a_slab_atom_but_H_ang": 0.15, "bader_charge_e": -3.99, "atoms'_Hirshfeld_moments_muB": [0.0, 0.0, 0.0, 0.0, 0.0], "moment_of_the_cell_muB": 0.0, "work_function_eV": 4.35, "binding_within_the_cluster_lifted_off_and_frozen_eV": 13.61, "binding_of_that_frozen_cluster_to_the_slab_eV": 23.17, "distance_to_its_periodic_image_ang": 5.5, "atoms_from_its_middle_ang": ["Ru -0.43 -0.74 0.00", "Ru -0.48 1.96 0.00", "Ru 1.94 0.57 0.00", "Ru 1.87 -2.27 0.00", "Ru -2.90 0.48 0.00"], "nearest_slab_atoms_ang": ["Ti 0.35 -2.41 -1.78", "Ti -2.26 -0.90 -1.78", "Ti 0.29 0.50 -1.89", "Ti 2.80 -0.99 -1.78", "Ti -2.25 1.93 -1.78", "Ti 2.83 1.88 -1.79", "Ti 0.22 3.38 -1.79", "Ti -4.79 0.50 -1.78", "Ti 2.84 -3.90 -1.78", "N 1.17 -1.00 -3.02", "N -1.44 0.51 -3.02"]}, "heaped": {"shape": "three-dimensional", "raised_atoms": 2, "distances_between_neighbours_ang": [2.23, 2.33, 2.33, 2.51, 2.56, 2.56, 2.68, 2.69], "each_atom's_nearest_in_the_slab_ang": ["Ti 2.50, Ti 2.53, Ti 2.71", "Ti 2.47, Ti 2.47, Ti 2.55", "Ti 3.90", "Ti 3.90", "Ti 2.50, Ti 2.53, Ti 2.71"], "heights_over_the_clean_slab's_highest_atom_but_H_ang": [1.96, 1.88, 3.91, 3.91, 1.96], "largest_move_of_a_slab_atom_but_H_ang": 0.09, "bader_charge_e": -2.39, "atoms'_Hirshfeld_moments_muB": [-0.1, 0.0, 0.7, 0.7, -0.1], "moment_of_the_cell_muB": 3.0, "work_function_eV": 4.23, "binding_within_the_cluster_lifted_off_and_frozen_eV": 18.84, "binding_of_that_frozen_cluster_to_the_slab_eV": 12.56, "distance_to_its_periodic_image_ang": 7.9, "atoms_from_its_middle_ang": ["Ru -1.58 0.23 -0.76", "Ru 0.69 -1.20 -0.84", "Ru -0.82 -0.81 1.18", "Ru 1.11 0.31 1.18", "Ru 0.59 1.48 -0.76"], "nearest_slab_atoms_ang": ["Ti -0.96 -1.25 -2.69", "Ti 1.56 0.21 -2.69", "Ti -0.96 1.66 -2.75", "Ti 1.57 -2.71 -2.71", "Ti -3.49 0.20 -2.68", "Ti 1.57 3.12 -2.68"]}}, "lone_adatom": {"binding_against_the_free_atom_eV": {"PBEsol": 7.38, "r²SCAN+rVV10": 6.33, "RPBE": 5.99}, "in_PBEsol": {"each_atom's_nearest_in_the_slab_ang": ["Ti 2.38, Ti 2.38, Ti 2.39"], "heights_over_the_clean_slab's_highest_atom_but_H_ang": [1.77], "largest_move_of_a_slab_atom_but_H_ang": 0.1, "bader_charge_e": -1.08, "atoms'_Hirshfeld_moments_muB": [-0.1], "moment_of_the_cell_muB": 2.9, "work_function_eV": 4.47}}, "free_atom's_unpaired_electrons": {"PBEsol": 4.0, "r²SCAN+rVV10": 4.0, "RPBE": 4.0}, "bulk_metal_cohesive_energy_eV": {"PBEsol": 7.77, "r²SCAN+rVV10": 6.67, "RPBE": 5.98}, "clean_slab_in_PBEsol": {"work_function_eV": 4.6}, "other_runs": "Those of the lone adatom, the clean slab and the other references are in this pair's record of two atoms, and each smaller cluster's in its own.", "notes_on_the_results": {"doubts": ["Under the lone adatom, the slab's own moment changed by -4 μB in PBEsol.", "Under the flat cluster of 4, the slab's own moment changed by -7 μB in PBEsol.", "Under the flat cluster, the slab's own moment changed by -7 μB in PBEsol.", "With 5 Ru, a heaped structure that was about 2.2 eV lower on the rough settings didn't keep that form as it was relaxed further. So the heaped one that is left lies high, and the energies that would rest on it are left out.", "With 4 and 5 Ru a learned potential gave a lower structure that came too near its periodic image, such as an endless chain, so a larger cell may hold a lower and longer shape.", "The program questioned the state or energy of the lone adatom in PBEsol (unconfirmed_state), the lone adatom in r²SCAN+rVV10 (unconfirmed_state), the lone adatom in RPBE (unconfirmed_state) and the flat cluster in r²SCAN+rVV10 (unconfirmed_state).", "The clean slab is magnetic in PBEsol, r²SCAN+rVV10 and RPBE, which may be an artefact, and the energies there include whatever of that magnetism the metal quenches."]}, "run_times": ["relaxations with a learned potential, and not DFT, 5 runs (101 atoms): 1 to 20 s each on one shared H100.", "search for a cluster's structures on the learned potential PET-MAD-S v1.6.0 (101 atoms): 753 s on 8 vCPUs (AMD EPYC).", "search for a cluster's structures on the learned potential PET-OMat-S v1.0.0 (101 atoms): 818 s on 8 vCPUs (Intel Xeon).", "PBEsol points of a first look at a cluster, in the DFT code, 5 runs (101 atoms): 142 to 215 s each on 16 vCPUs (AMD EPYC).", "PBEsol points of a first look at a cluster (first steps chosen on PET-OMat-S v1.0.0, corrected to them), in the DFT code, 8 runs (101 atoms): 163 to 286 s each on 16 vCPUs (AMD EPYC).", "PBEsol points of a first look at a cluster (first steps chosen on PET-MAD-S v1.6.0, corrected to them), in the DFT code, 5 runs (101 atoms): 148 to 217 s each on 16 vCPUs (AMD EPYC).", "PBEsol points that relax a cluster, in the DFT code, 3 runs (101 atoms): 84 to 137 s each on 16 vCPUs (AMD EPYC).", "PBEsol points that relax a cluster (first steps chosen on PET-OMat-S v1.0.0, corrected to them), in the DFT code, 2 runs (101 atoms): 263 to 687 s each on 16 vCPUs (AMD EPYC).", "PBEsol points that relax a cluster (first steps chosen on PET-MAD-S v1.6.0, corrected to them), in the DFT code, 2 runs (101 atoms): 336 to 877 s each on 16 vCPUs (AMD EPYC).", "PBEsol points that relax a cluster, with the search for lower states (first steps chosen on PET-MAD-S v1.6.0, corrected to them), in the DFT code (101 atoms): 367 s on 32 vCPUs (AMD EPYC).", "PBEsol points that relax a cluster, with the search for lower states, in the DFT code, 2 runs (101 atoms): 411 to 450 s each on 32 vCPUs (AMD EPYC).", "r²SCAN+rVV10 points that relax a cluster, with the search for lower states, in the DFT code, 2 runs (101 atoms): 1,014 to 3,110 s each on 32 vCPUs (AMD EPYC).", "RPBE points that relax a cluster, with the search for lower states, in the DFT code, 2 runs (101 atoms): 491 to 558 s each on 32 vCPUs (AMD EPYC).", "PBEsol single points of a cluster lifted off its slab, with the search for lower states, in the DFT code, 2 runs (5 atoms): 99 to 122 s each on 8 vCPUs (AMD EPYC)."]}